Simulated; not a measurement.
{"formula": "SrSb2F12", "space_group": "C2", "property": "effective masses", "method": {"name": "r²SCAN+rVV10 without spin–orbit coupling or phonons, as the bare bands' conductivity masses, averaged over each edge's carriers at 300 K", "program": "The DFT code and BoltzTraP2 26.3.1", "known_error": "We have no test on bands as narrow as its holes', whose masses depend strongly on the functional, and whose real carriers often hop as small polarons, while in our tests the electrons' masses of 12 semiconductors were 8% off HSE06's."}, "notes": ["The layers lie in the ab plane.", "A carrier's mass is the harmonic mean over directions.", "The distance to the next band is the least at one k-point, among the states within 0.1 eV of the edge.", "A density-of-states mass gives the effective density of states at 300 K, and can lie under the conductivity mass where a band isn't parabolic.", "Values are capped at 50 mₑ. A heavier mass is only rough, and the interpolation's noise can make it far too light.", "Coordinates of k are in the reciprocal axes of the conventional cell.", "The remaining notes are on the crystal's structure and ground state.", "The gap of a halide in r²SCAN+rVV10 is typically 25 to 35% too narrow, by our tests."], "caution": "The crystal's structure or ground state is in some doubt; see the notes after the results.", "structure": {"cell": {"a": 5.233, "b": 8.953, "c": 9.704, "beta": 100.85}, "sites": [["Sr", "2a", 0, 0, 0], ["Sb", "4c", 0.0968, 0.6645, 0.2809], ["F", "4c", 0.0723, 0.5156, 0.8521], ["F", "4c", 0.1104, 0.8017, 0.8509], ["F", "4c", 0.1663, 0.1791, 0.8513], ["F", "4c", 0.1815, 0.6529, 0.6251], ["F", "4c", 0.2004, 0.0131, 0.625], ["F", "4c", 0.2334, 0.325, 0.6215]], "relaxed_in": "r²SCAN+rVV10", "starting_structure": "a guess, made by putting other elements into another crystal's structure, and relaxing or resizing it with learned potentials"}, "values": {"electron_mass_mₑ": 0.83, "electron_masses_by_direction_mₑ": {"at 3° from the normal to the ab plane": 0.79, "across that direction": 0.86}, "electron_mass_within_layers_mₑ": 0.86, "electron_density_of_states_mass_mₑ": 0.82, "effective_density_of_conduction_states_at_300_K_per_cm3": 1.8e+19, "conduction_bottom_at": "Γ", "distance_to_the_next_conduction_band_eV": 0.75, "hole_mass_mₑ": 21, "hole_masses_by_direction_mₑ": {"along b": 9.6, "at 5° from a": 30, "at 5° from the normal to the ab plane": "over 50"}, "hole_mass_within_layers_mₑ": 15, "hole_density_of_states_mass_mₑ": 15, "effective_density_of_valence_states_at_300_K_per_cm3": 1.5e+21, "valence_top_at": "zone-boundary point k = (0, 1, 0)", "distance_to_the_next_valence_band_eV": 0.0}, "ground_state": {"method": "r²SCAN+rVV10", "program": "dft", "energy_above_hull_meV_per_atom": 33, "magnetic_order": "none"}, "notes_on_the_results": {"notes": ["Holes, whose edge lies at the zone-boundary point k = (0, 1, 0): 9.63 mₑ along b, 30.4 at 5° from a and 290 at 5° from the normal to the ab plane, with a harmonic mean of 21.4. Within the layers the mass runs from 9.63 mₑ along b to 30.6 along a, with a harmonic mean of 14.7. Their density-of-states mass, with all bands and valleys, is 15.0 mₑ. At the edge's own wavevector, the next band lies 0.12 eV lower. Among the states within 0.1 eV of the edge, that vertical distance falls to zero.", "The remaining notes are on the crystal's structure and ground state.", "The crystal's relaxation began in space group P1 with 15 atoms in the primitive cell, and ended within 0.03 Å of the higher symmetry of space group C2.", "The crystal lies 33 meV per atom above another structure of this formula, one built by analogy with a form of AgSb₂F₁₂, in space group P-1."]}, "run_times": {"this_property": ["r²SCAN+rVV10 single point with band energies, 5 runs (15 atoms, 60 k-points): from 15 s (bands at 210 k-points) to 35 s (bands at 320 k-points) on 16 vCPUs (AMD EPYC), summing to 1.9 min.", "BoltzTraP2, band interpolation and Boltzmann transport (15 atoms, 10 bands, 532 irreducible k-points): 13 s on 4 vCPUs (AMD EPYC).", "Together these used 32 vCPU-minutes."]}}